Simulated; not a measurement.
{"formula": "Rh3Zn2Ge", "space_group": "P-3m1", "property": "plasma frequency and Fermi velocity", "method": {"name": "r²SCAN", "program": "The DFT code and BoltzTraP2 26.3.1", "known_error": "In our tests on 28 metals, its plasma frequencies missed the measured ones by 13% in the median and were mostly too high, most of all in the magnets Fe and FeSn, at 1.7 and 2.6 times the measured."}, "notes": ["BoltzTraP2 interpolated the bands from 306 irreducible k-points. The sums over the Fermi surface are at 300 K, without spin–orbit coupling. The plasma frequency is Drude's, unscreened. All electrons are taken to have one mean free path λ, which isn't calculated. Correlations that make electrons heavier are left out."], "values": {"plasma_frequency_eV": 4.46, "rms_fermi_velocity_1e5_m_per_s": 6.76, "resistivity_times_mean_free_path_1e-16_ohm_m2": 19.5, "lowest_plasma_frequency_eV": 3.22, "highest_plasma_frequency_eV": 4.97, "resistivity_times_mean_free_path_along_best_axis_1e-16_ohm_m2": 16.5, "resistivity_times_mean_free_path_along_worst_axis_1e-16_ohm_m2": 31.0}, "structure": {"cell": {"a": 4.224, "c": 5.182}, "sites": [["Rh", "1a", 0, 0, 0], ["Rh", "2d", "1/3", "2/3", 0.3481], ["Zn", "2d", "1/3", "2/3", 0.8522], ["Ge", "1b", 0, 0, 0.5]], "relaxed_in": "r²SCAN", "starting_structure": "a guess, made by putting other elements into another crystal's structure, and relaxing or resizing it with learned potentials"}, "ground_state": {"method": "r²SCAN", "program": "dft", "energy_above_hull_meV_per_atom": 0, "magnetic_order": "none"}, "notes_on_the_results": {"notes": ["The plasma frequency is 4.97 eV in the ab plane and 3.22 along c, with a root mean square of 4.46. On their own k-mesh, these sums have 0.22 states per eV and atom at the Fermi level.", "The resistivity times λ is 16.5 × 10⁻¹⁶ Ω m² in the ab plane and 31.0 along c, with a harmonic mean of 19.5."]}, "run_times": {"this_property": ["r²SCAN single point with band energies, 3 runs (6 atoms, 486 k-points): from 11 s (bands at 101 k-points) to 18 s (bands at 306 k-points) on 4 vCPUs (AMD EPYC), summing to 46 s.", "BoltzTraP2, band interpolation and Boltzmann transport, 2 runs (6 atoms, 4 bands): 7 s (101 irreducible k-points) and 8 s (306 irreducible k-points) on 4 vCPUs (AMD EPYC).", "Together these used 4.1 vCPU-minutes."]}}